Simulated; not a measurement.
{"material": "F-43m InP(100) on Cmcm Sr₃Sn₂O₇(100)", "family": "junctions of semiconductors and insulators", "design": {"substrate": "Sr3Sn2O7", "film": "InP", "fit": 1}, "method": "One abrupt interface between two stoichiometric slabs in vacuum, at 0 K, with the film strained to the substrate. Indices are on the axes of each space group's standard setting. Each crystal was relaxed beforehand in r²SCAN+rVV10 in VASP. The learned potential PET-MAD ranked its faces and endings, and with D3 chose the arrangement, and but for magnetic metals and some other magnets set the film's thinning and inner displacements and each slab's far face, which DFT holds as they are. r²SCAN+rVV10 in our DFT code (PAW, 480 eV, dipole correction) relaxed up to 6 Å on each side of the interface, and the same atoms of each slab alone, for up to three pairs of endings. The values are those of the pair with the highest work of separation less the cost of its two cuts, which is the potential's less what the bare slabs gain in DFT. Band edges are those of the unstrained bulk crystals in HSE06, plus any spin–orbit shift from r²SCAN in VASP, lined up by the atoms' potentials in each slab's middle, and followed to the interface along any field there.", "check_against_measurements": {"summary": "The valence offsets were compared with published measurements on 103 pairs, whatever face was measured, and the conduction offsets on 40, many of them derived from measured gaps. They were 0.91 and 0.93 eV off (root mean square). Half of the valence offsets were within 0.38 eV, but 19 missed by over 1 eV, and the worst by 3.9 eV. Sorted afterwards, those with a face that is said to be made neutral by a partly filled plane, or with a warning of a field, did no better than predicting no change, and those with a gap of over 6 eV were about 1.2 eV off. The work and the dipole are unchecked. About a fifth of the library was added after this comparison: most of its magnets, ordered alloys and semimetals, every crystal of over 24 atoms, and those with Pr, Nd or a noble gas.", "properties": {"valence offset": {"bar": "missed, with a mean error in a change of 0.92 eV, against a bar of 0.35 and 1.76 for predicting no change", "least_change_taken_as_resolved": "0.95 eV"}, "conduction offset": {"bar": "missed, with a mean error in a change of 0.70 eV, against a bar of 0.35 and 1.42 for predicting no change", "least_change_taken_as_resolved": "0.95 eV"}}}, "known_limit": "Our DFT code often warns that a k-mesh, which is shifted off Γ, lacks the crystal's symmetry. For 107 bulk crystals with that warning, the HSE06 gaps were within 0.1 eV of VASP's. Its effect on the slabs is untested.", "warnings": ["Nothing tests how far the two crystals would react in time, or whether this interface could be grown. Other faces, endings or oxygen contents can give very different values."], "caution": "Some of these results are doubtful; see the notes after them.", "substrate": {"formula": "Sr3Sn2O7", "space_group": "Cmcm", "lattice_lengths_A": [20.533, 5.791, 5.709], "face": "(100)", "cells_in_the_ending": 1, "outer_planes_before_relaxing": "Sr₂O₂, Sn₂O₂ at 1.9 Å, O₂ at 2.3 Å", "on_the_relaxed_bare_face": "each element's outermost atom lies at a depth of 0.0 Å for O, 0.2 Å for Sr and 2.0 Å for Sn", "hse06_gap_eV": 4.13, "r2scan_rvv10_gap_without_spin_orbit_coupling_eV": 3.16, "spin_orbit_coupling_included": true, "bare_ionisation_energy_eV": 5.34, "bare_electron_affinity_eV": 1.21}, "film": {"formula": "InP", "space_group": "F-43m", "lattice_lengths_A": [5.886, 5.886, 5.886], "face": "(100)", "cells_in_the_ending": 2, "outer_planes_before_relaxing": "In, P₂ at 1.5 Å, In₂ at 2.9 Å", "on_the_relaxed_bare_face": "each element's outermost atom lies at a depth of 0.0 Å for In and 0.3 Å for P", "note": "The lattice lengths are the unstrained crystal's, and the bare levels the strained film's.", "hse06_gap_eV": 1.38, "r2scan_rvv10_gap_without_spin_orbit_coupling_eV": 1.06, "spin_orbit_coupling_included": true, "bare_ionisation_energy_eV": 5.01, "bare_electron_affinity_eV": 3.63}, "fit": "2 cells of InP(100) on 1 of Sr₃Sn₂O₇(100), with [001] along [001], in 33.1 Å² and 80 atoms; the film is strained by −1.6% and −3.0% in the plane and +2.7% along its normal", "values": {"valence_offset_eV": 2.44, "conduction_offset_eV": -0.31, "work_of_separation_J_per_m2": 1.0, "shortest_distance_across_A": 2.16, "interface_dipole_eV": 2.11, "alignment": "straddling (type I), with the lower conduction edge in InP and the higher valence edge in InP"}, "standard_errors": {}, "definitions": {"valence_offset_eV": "The film's valence edge less the substrate's.", "conduction_offset_eV": "The film's conduction edge less the substrate's.", "work_of_separation_J_per_m2": "The energy to part the interface into two relaxed slabs, with the film still strained.", "shortest_distance_across_A": "The shortest distance between an atom of the substrate and one of the film.", "interface_dipole_eV": "How far joining raises the film's levels against the substrate's, from where a common vacuum level puts them."}, "search": ["the learned potential PET-MAD, with D3's dispersion, relaxed 32 placings of 2 pairs of endings, and has a work of separation of 1.09 J/m² for this one", "Sr₃Sn₂O₇ ends, before relaxing and in one cell of its face, in Sr₂O₂, Sn₂O₂ at 1.9 Å, O₂ at 2.3 Å", "InP(100) is made neutral by a partly filled outer plane, and ends, before relaxing and in 2 cells of its face, in In, P₂ at 1.5 Å, In₂ at 2.9 Å"], "other_endings": ["in the same DFT with InP ending in P, In₂ at 1.5 Å, P₂ at 2.9 Å, which ranks 0.30 J/m² behind: valence offset +3.02 eV, conduction offset +0.27 eV, dipole +4.26 eV and work of separation 1.04 J/m², with a bare ionisation energy of 6.58 eV for InP and P–O nearest across (its joined cell's furthest atom, of In, moved 0.49 Å; less sure, for a field in a slab and states deep in a bare slab's gap)"], "bonding": "shortest distance across 2.16 Å (In–O, the film's atom first); contacts within 1.17 times their covalent radii and 0.7 Å of both atoms' shortest: In–O 3.0 per nm² at 2.16 Å, P–Sr 6.0 per nm² at 3.22–3.25 Å", "structure": {"cell_A": [[5.709, 0.0, 0.0], [0.0, 5.791, 0.0], [0.0, 0.0, 56.0]], "symbols": "O O Sr Sr O O Sn Sn O O Sr Sr O O O O Sn Sn O O Sr Sr O O O O Sr Sr O O Sn Sn O O Sr Sr O O O O Sn Sn O O Sr Sr O O In P P In In P P In In P P In In P P In In P P In In P P In In P P In In P P In", "substrate_atoms": 48, "positions_from_the_learned_potential_A": [[1.44, 1.78, 6.68], [4.27, 4.01, 6.68], [1.43, 4.23, 6.9], [4.27, 1.55, 6.9], [2.85, 5.78, 8.43], [5.7, 0.0, 8.42], [1.43, 1.44, 8.67], [4.28, 4.35, 8.67], [2.86, 2.89, 8.99], [0.01, 2.9, 8.98], [4.28, 1.47, 10.7], [1.43, 4.32, 10.7], [4.28, 4.74, 10.69], [1.42, 1.05, 10.69], [2.85, 2.9, 12.41], [0.0, 2.9, 12.41], [4.28, 4.35, 12.71], [1.43, 1.44, 12.71], [2.85, 0.0, 12.95], [0.0, 0.0, 12.95], [4.28, 1.51, 14.52], [1.43, 4.28, 14.52], [4.28, 4.03, 14.74], [1.43, 1.76, 14.74], [1.43, 4.65, 16.91], [4.28, 1.14, 16.91], [1.43, 1.39, 17.12], [4.28, 4.41, 17.12], [2.85, 2.9, 18.69], [0.0, 2.9, 18.69], [1.43, 4.34, 18.93], [4.28, 1.45, 18.93], [2.85, 0.0, 19.23], [0.0, 0.0, 19.23], [4.33, 4.36, 20.94], [1.5, 1.45, 20.92], [4.2, 1.83, 20.97], [1.38, 3.96, 20.95], [3.02, 5.58, 22.73], [0.22, 0.23, 22.67], [4.25, 1.46, 22.98], [1.38, 4.36, 22.95], [2.61, 2.73, 23.25], [5.46, 3.16, 23.22], [4.06, 4.45, 24.85], [1.19, 1.51, 24.85], [4.44, 1.08, 24.93], [1.44, 4.63, 25.07], [3.66, 2.08, 49.32], [1.99, 3.78, 49.07], [5.35, 0.4, 49.07], [3.67, 4.98, 47.49], [0.81, 2.09, 47.47], [2.25, 0.65, 45.95], [5.08, 3.53, 45.95], [3.67, 2.09, 44.45], [0.81, 4.98, 44.45], [2.24, 3.54, 42.94], [5.1, 0.64, 42.94], [3.67, 4.98, 41.43], [0.81, 2.09, 41.43], [2.24, 0.64, 39.92], [5.1, 3.54, 39.92], [3.67, 2.09, 38.41], [0.81, 4.98, 38.41], [2.24, 3.54, 36.89], [5.1, 0.64, 36.89], [3.67, 4.98, 35.38], [0.81, 2.09, 35.38], [2.24, 0.64, 33.87], [5.1, 3.54, 33.87], [3.67, 2.09, 32.36], [0.81, 4.98, 32.36], [2.24, 3.54, 30.85], [5.1, 0.63, 30.88], [3.72, 4.98, 29.33], [0.82, 2.04, 29.35], [2.47, 0.86, 27.8], [4.9, 3.3, 27.77], [1.01, 4.81, 27.15]], "relaxed_positions_A": [[1.44, 1.78, 6.68], [4.27, 4.01, 6.68], [1.43, 4.23, 6.9], [4.27, 1.55, 6.9], [2.85, 5.78, 8.43], [5.7, 0.0, 8.42], [1.43, 1.44, 8.67], [4.28, 4.35, 8.67], [2.86, 2.89, 8.99], [0.01, 2.9, 8.98], [4.28, 1.47, 10.7], [1.43, 4.32, 10.7], [4.28, 4.74, 10.69], [1.42, 1.05, 10.69], [2.85, 2.9, 12.41], [0.0, 2.9, 12.41], [4.28, 4.35, 12.71], [1.43, 1.44, 12.71], [2.85, 0.0, 12.95], [0.0, 0.0, 12.95], [4.28, 1.51, 14.52], [1.43, 4.28, 14.52], [4.28, 4.03, 14.74], [1.43, 1.76, 14.74], [1.43, 4.65, 16.91], [4.28, 1.14, 16.91], [1.43, 1.39, 17.12], [4.28, 4.41, 17.12], [2.85, 2.9, 18.69], [0.0, 2.9, 18.69], [1.43, 4.34, 18.93], [4.28, 1.45, 18.93], [2.85, 0.0, 19.23], [0.0, 0.0, 19.23], [4.33, 4.36, 20.95], [1.5, 1.45, 20.93], [4.2, 1.83, 20.97], [1.38, 3.95, 20.94], [3.0, 5.59, 22.72], [0.2, 0.22, 22.65], [4.25, 1.46, 22.98], [1.37, 4.36, 22.95], [2.61, 2.73, 23.24], [5.45, 3.15, 23.2], [4.06, 4.43, 24.86], [1.19, 1.51, 24.86], [4.44, 1.07, 24.92], [1.43, 4.64, 25.05], [3.65, 2.09, 49.33], [1.99, 3.78, 49.07], [5.34, 0.41, 49.07], [3.66, 4.99, 47.49], [0.81, 2.1, 47.47], [2.24, 0.65, 45.95], [5.08, 3.54, 45.95], [3.66, 2.09, 44.45], [0.81, 4.99, 44.45], [2.24, 3.54, 42.94], [5.09, 0.65, 42.94], [3.66, 4.99, 41.43], [0.81, 2.09, 41.43], [2.24, 0.65, 39.92], [5.09, 3.54, 39.92], [3.66, 2.09, 38.41], [0.81, 4.99, 38.41], [2.24, 3.54, 36.89], [5.09, 0.65, 36.89], [3.66, 4.99, 35.38], [0.81, 2.09, 35.38], [2.24, 0.65, 33.87], [5.09, 3.54, 33.87], [3.66, 2.09, 32.36], [0.81, 4.99, 32.36], [2.23, 3.55, 30.84], [5.09, 0.63, 30.87], [3.72, 4.97, 29.33], [0.82, 2.03, 29.35], [2.48, 0.87, 27.78], [4.89, 3.29, 27.75], [1.0, 4.82, 27.16]], "largest_force_eV_per_A": 0.054}, "notes_on_the_results": {"warnings": ["InP's bare levels, and so the dipole, are those of its partly filled plane, and may be far from a real surface's. So may the line-up, where the crystals hardly bond."]}, "run_times": ["structure search with the learned potential PET-MAD and D3 (80 atoms): 220 s on 16 vCPUs (AMD EPYC).", "r²SCAN+rVV10 potentials and edges of a bulk crystal in our DFT code, 2 runs (2 to 24 atoms): 11 to 13 s each on 16 vCPUs (AMD EPYC, Intel Xeon).", "HSE06 band edges of a bulk crystal in our DFT code (24 atoms): 8 s on 60 vCPUs (AMD EPYC).", "HSE06 band edges of a bulk crystal in our DFT code (2 atoms): 19 s on 16 vCPUs (Intel Xeon).", "r²SCAN+rVV10 relaxation of a slab in our DFT code, 5 runs (32 to 80 atoms): 42 to 596 s each on 16 vCPUs (Intel Xeon).", "r²SCAN+rVV10 single point of a slab in our DFT code, 5 runs (32 to 80 atoms): 16 to 316 s each on 16 vCPUs (AMD EPYC, Intel Xeon)."]}